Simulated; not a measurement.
{"formula": "CaNb3Se6", "space_group": "P6_3/mcm", "property": "Bader charges", "method": {"name": "r²SCAN, with Bader's analysis of the density", "program": "our DFT code", "known_error": "In our tests on over 100 crystals, our DFT code's and VASP's mean charges of an element differed by 0.01 e in the median, and by about 0.3 e at most, in perchlorates, where our DFT code's match a calculation with all the electrons."}, "notes": ["A Bader charge is not an oxidation state: in a salt it's usually smaller, and in an alloy it also counts how the atoms share the space.", "Our own script averages the atoms' charges, and gives any maximum of the density on a bond between two like atoms of a non-metal or metalloid to those atoms.", "Electrons between the atoms, as in an electride, count as an atom's unless the density has a maximum there."], "values": {"mean_charges_e": {"Ca": 1.51, "Nb": 1.44, "Se": -0.97}, "mean_basin_volumes_Å3": {"Ca": 14.4, "Nb": 14.4, "Se": 29.8}}, "structure": {"cell": {"a": 6.074, "c": 14.845}, "sites": [["Ca", "2b", 0, 0, 0], ["Nb", "2a", 0, 0, 0.25], ["Nb", "4c", "1/3", "2/3", 0.25], ["Se", "12k", 0.3373, 0, 0.1388]], "relaxed_in": "r²SCAN", "starting_structure": "a guess, made by putting other elements into another crystal's structure, and relaxing or resizing it with learned potentials"}, "ground_state": {"method": "r²SCAN", "program": "our DFT code", "energy_above_hull_meV_per_atom": 0, "magnetic_order": "none"}, "run_times": {"this_property": ["Our DFT code, r²SCAN single point with Bader charges (20 atoms, 256 k-points): 30 s on 16 vCPUs (Intel Xeon)."]}}